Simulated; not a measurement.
{"material": "F-43m CuCl(100) on P4₂/nmc HfO₂(100)", "family": "junctions of semiconductors and insulators", "design": {"substrate": "HfO2 P4_2/nmc", "film": "CuCl", "fit": 1}, "method": "One abrupt interface between two stoichiometric slabs in vacuum, at 0 K, with the film strained to the substrate. Indices are on the axes of each space group's standard setting. Each crystal was relaxed beforehand in r²SCAN+rVV10 in VASP. The learned potential PET-MAD ranked its faces and endings, and with D3 chose the arrangement, and but for magnetic metals and some other magnets set the film's thinning and inner displacements and each slab's far face, which DFT holds as they are. r²SCAN+rVV10 in our DFT code (PAW, 480 eV, dipole correction) relaxed up to 6 Å on each side of the interface, and the same atoms of each slab alone, for up to three pairs of endings. The values are those of the pair with the highest work of separation less the cost of its two cuts, which is the potential's less what the bare slabs gain in DFT. Band edges are those of the unstrained bulk crystals in HSE06, plus any spin–orbit shift from r²SCAN in VASP, lined up by the atoms' potentials in each slab's middle, and followed to the interface along any field there.", "check_against_measurements": {"summary": "The valence offsets were compared with published measurements on 103 pairs, whatever face was measured, and the conduction offsets on 40, many of them derived from measured gaps. They were 0.91 and 0.93 eV off (root mean square). Half of the valence offsets were within 0.38 eV, but 19 missed by over 1 eV, and the worst by 3.9 eV. Sorted afterwards, those with a face that is said to be made neutral by a partly filled plane, or with a warning of a field, did no better than predicting no change, and those with a gap of over 6 eV were about 1.2 eV off. The work and the dipole are unchecked. About a fifth of the library was added after this comparison: most of its magnets, ordered alloys and semimetals, every crystal of over 24 atoms, and those with Pr, Nd or a noble gas.", "properties": {"valence offset": {"bar": "missed, with a mean error in a change of 0.92 eV, against a bar of 0.35 and 1.76 for predicting no change", "least_change_taken_as_resolved": "0.95 eV"}, "conduction offset": {"bar": "missed, with a mean error in a change of 0.70 eV, against a bar of 0.35 and 1.42 for predicting no change", "least_change_taken_as_resolved": "0.95 eV"}}}, "known_limit": "Our DFT code often warns that a k-mesh, which is shifted off Γ, lacks the crystal's symmetry. For 107 bulk crystals with that warning, the HSE06 gaps were within 0.1 eV of VASP's. Its effect on the slabs is untested.", "warnings": ["Nothing tests how far the two crystals would react in time, or whether this interface could be grown. Other faces, endings or oxygen contents can give very different values."], "caution": "Some of these results are doubtful; see the notes after them.", "substrate": {"formula": "HfO2", "space_group": "P4_2/nmc", "lattice_lengths_A": [3.564, 3.564, 5.152], "face": "(100)", "cells_in_the_ending": 1, "outer_planes_before_relaxing": "HfO₂, HfO₂ at 1.8 Å", "on_the_relaxed_bare_face": "each element's outermost atom lies at a depth of 0.0 Å for O and 0.3 Å for Hf", "hse06_gap_eV": 6.3, "r2scan_rvv10_gap_without_spin_orbit_coupling_eV": 5.16, "spin_orbit_coupling_included": true, "bare_ionisation_energy_eV": 7.18, "bare_electron_affinity_eV": 0.88}, "film": {"formula": "CuCl", "space_group": "F-43m", "lattice_lengths_A": [5.329, 5.329, 5.329], "face": "(100)", "cells_in_the_ending": 2, "outer_planes_before_relaxing": "Cu, Cl₂ at 1.3 Å, Cu₂ at 2.7 Å", "on_the_relaxed_bare_face": "each element's outermost atom lies at a depth of 0.0 Å for Cl and 0.1 Å for Cu", "note": "The lattice lengths are the unstrained crystal's, and the bare levels the strained film's.", "hse06_gap_eV": 2.36, "r2scan_rvv10_gap_without_spin_orbit_coupling_eV": 0.94, "spin_orbit_coupling_included": true, "bare_ionisation_energy_eV": 5.83, "bare_electron_affinity_eV": 3.47}, "fit": "4 cells of CuCl(100) on 3 of HfO₂(100), with [010] along [001], in 55.1 Å² and 171 atoms; the film is strained by +0.3% and −3.3% in the plane and +2.7% along its normal", "values": {"valence_offset_eV": 3.41, "conduction_offset_eV": -0.53, "work_of_separation_J_per_m2": 0.83, "shortest_distance_across_A": 1.89, "interface_dipole_eV": 2.06, "alignment": "straddling (type I), with the lower conduction edge in CuCl and the higher valence edge in CuCl"}, "standard_errors": {}, "definitions": {"valence_offset_eV": "The film's valence edge less the substrate's.", "conduction_offset_eV": "The film's conduction edge less the substrate's.", "work_of_separation_J_per_m2": "The energy to part the interface into two relaxed slabs, with the film still strained.", "shortest_distance_across_A": "The shortest distance between an atom of the substrate and one of the film.", "interface_dipole_eV": "How far joining raises the film's levels against the substrate's, from where a common vacuum level puts them."}, "search": ["the learned potential PET-MAD, with D3's dispersion, relaxed 32 placings of 2 pairs of endings, and has a work of separation of 0.89 J/m² for this one", "HfO₂ ends, before relaxing and in one cell of its face, in HfO₂, HfO₂ at 1.8 Å", "CuCl(100) is made neutral by a partly filled outer plane, and ends, before relaxing and in 2 cells of its face, in Cu, Cl₂ at 1.3 Å, Cu₂ at 2.7 Å"], "other_endings": ["in the same DFT with CuCl ending in Cl, Cu₂ at 1.3 Å, Cl₂ at 2.7 Å, which ranks 0.72 J/m² behind: valence offset −0.11 eV, conduction offset −4.05 eV, dipole −0.56 eV and work of separation 0.28 J/m², with a bare ionisation energy of 6.73 eV for CuCl and Cl–Hf nearest across (its joined cell's furthest atom, of Cl, moved 1.44 Å; less sure, for a rearranged joined cell and a rearranged bare slab)"], "bonding": "shortest distance across 1.89 Å (Cu–O, the film's atom first); contacts within 1.17 times their covalent radii and 0.7 Å of both atoms' shortest: Cu–O 5.4 per nm² at 1.89–2.03 Å, Cl–Hf 5.4 per nm² at 2.62–2.98 Å", "structure": {"cell_A": [[0.0, 5.152, 0.0], [-10.693, 0.0, 0.0], [0.0, 0.0, 56.0]], "symbols": "Hf O O Hf O O Hf O O Hf O O Hf O O Hf O O Hf O O Hf O O Hf O O Hf O O Hf O O Hf O O Hf O O Hf O O Hf O O Hf O O Hf O O Hf O O Hf O O Hf O O Hf O O Hf O O Hf O O Hf O O Hf O O Hf O O Hf O O Hf O O Hf O O Hf O O Hf O O Hf O O Hf O O Cu Cl Cl Cu Cu Cl Cl Cu Cu Cl Cl Cu Cu Cl Cl Cu Cu Cl Cl Cu Cu Cl Cl Cu Cu Cl Cl Cu Cu Cl Cl Cu Cu Cl Cl Cu Cu Cl Cl Cu Cu Cl Cl Cu Cu Cl Cl Cu Cu Cl Cl Cu Cu Cl Cl Cu Cu Cl Cl Cu Cu Cl Cl Cu Cu Cl Cl Cu Cu Cl Cl Cu", "substrate_atoms": 99, "positions_from_the_learned_potential_A": [[-7.13, 2.05, 7.04], [-5.35, 0.91, 6.7], [-5.35, 3.34, 6.77], [-5.35, 4.68, 8.31], [-7.13, 0.69, 8.55], [-7.13, 3.31, 8.6], [-7.13, 2.52, 10.53], [-5.35, 1.57, 10.52], [-5.35, 4.14, 10.37], [-5.35, 0.0, 12.21], [-7.13, 1.04, 12.21], [-7.13, 3.61, 12.21], [-7.13, 2.58, 13.99], [-5.35, 1.54, 13.99], [-5.35, 4.11, 13.99], [-5.35, 0.0, 15.77], [-7.13, 1.04, 15.77], [-7.13, 3.61, 15.77], [-7.13, 2.58, 17.55], [-5.35, 1.54, 17.55], [-5.35, 4.11, 17.55], [-5.35, 0.0, 19.33], [-7.13, 1.04, 19.33], [-7.13, 3.61, 19.33], [-7.13, 2.55, 21.06], [-5.34, 1.55, 21.11], [-5.35, 4.13, 21.15], [-5.35, 4.99, 23.05], [-7.11, 0.94, 22.96], [-7.13, 3.53, 22.93], [-7.15, 2.37, 24.58], [-5.35, 1.31, 24.78], [-5.32, 3.79, 24.74], [-3.56, 2.05, 7.04], [-1.78, 0.91, 6.7], [-1.78, 3.34, 6.77], [-1.78, 4.68, 8.31], [-3.56, 0.69, 8.55], [-3.57, 3.31, 8.6], [-3.56, 2.52, 10.53], [-1.78, 1.57, 10.52], [-1.78, 4.14, 10.37], [-1.78, 0.0, 12.21], [-3.56, 1.04, 12.21], [-3.56, 3.61, 12.21], [-3.56, 2.58, 13.99], [-1.78, 1.54, 13.99], [-1.78, 4.11, 13.99], [-1.78, 0.0, 15.77], [-3.56, 1.04, 15.77], [-3.56, 3.61, 15.77], [-3.56, 2.58, 17.55], [-1.78, 1.54, 17.55], [-1.78, 4.11, 17.55], [-1.78, 0.0, 19.33], [-3.56, 1.04, 19.33], [-3.56, 3.61, 19.33], [-3.56, 2.55, 21.05], [-1.78, 1.53, 21.13], [-1.8, 4.12, 21.13], [-1.8, 4.98, 23.02], [-3.58, 0.93, 22.97], [-3.55, 3.52, 22.91], [-3.56, 2.36, 24.56], [-1.8, 1.28, 24.71], [-1.74, 3.76, 24.71], [-0.0, 2.05, 7.04], [-8.91, 0.91, 6.7], [-8.91, 3.34, 6.77], [-8.91, 4.68, 8.31], [-10.69, 0.69, 8.55], [-0.0, 3.31, 8.6], [-10.69, 2.52, 10.53], [-8.91, 1.57, 10.52], [-8.91, 4.14, 10.37], [-8.91, 0.0, 12.21], [0.0, 1.04, 12.21], [0.0, 3.61, 12.21], [0.0, 2.58, 13.99], [-8.91, 1.54, 13.99], [-8.91, 4.11, 13.99], [-8.91, 0.0, 15.77], [0.0, 1.04, 15.77], [0.0, 3.61, 15.77], [0.0, 2.58, 17.55], [-8.91, 1.54, 17.55], [-8.91, 4.11, 17.55], [-8.91, 0.0, 19.33], [0.0, 1.04, 19.33], [0.0, 3.61, 19.33], [-10.69, 2.53, 21.03], [-8.9, 1.53, 21.12], [-8.89, 4.12, 21.13], [-8.89, 4.98, 23.04], [-10.69, 0.9, 22.95], [-0.02, 3.49, 22.86], [-10.67, 2.33, 24.5], [-8.89, 1.26, 24.7], [-8.98, 3.75, 24.69], [-9.42, 4.5, 49.09], [-2.55, 3.05, 49.3], [-0.24, 0.82, 49.29], [-4.07, 1.95, 47.96], [-1.41, 4.52, 47.94], [-2.74, 0.66, 46.46], [-0.08, 3.21, 46.46], [-4.08, 4.51, 45.12], [-1.4, 1.94, 45.1], [-2.75, 3.22, 43.75], [-0.07, 0.64, 43.75], [-9.43, 1.93, 42.38], [-1.41, 4.51, 42.38], [-2.75, 0.64, 41.01], [-0.07, 3.22, 41.01], [-9.43, 4.51, 39.64], [-1.41, 1.93, 39.64], [-2.75, 3.22, 38.28], [-0.07, 0.64, 38.28], [-4.08, 1.93, 36.91], [-1.41, 4.51, 36.91], [-2.75, 0.64, 35.54], [-0.07, 3.22, 35.54], [-9.43, 4.51, 34.17], [-1.41, 1.93, 34.17], [-2.75, 3.22, 32.8], [-0.07, 0.64, 32.8], [-3.69, 2.16, 30.96], [-1.1, 4.19, 31.53], [-2.56, 0.41, 30.18], [-10.68, 3.02, 30.03], [-3.94, 4.0, 29.08], [-1.86, 2.3, 29.06], [-3.04, 2.95, 27.24], [-10.58, 0.92, 27.33], [-1.09, 4.74, 26.17], [-4.07, 4.5, 49.09], [-7.9, 3.05, 49.3], [-5.58, 0.82, 49.29], [-9.42, 1.95, 47.96], [-6.75, 4.52, 47.94], [-8.09, 0.66, 46.46], [-5.42, 3.21, 46.46], [-9.43, 4.51, 45.12], [-6.75, 1.94, 45.1], [-8.09, 3.22, 43.75], [-5.42, 0.64, 43.75], [-4.08, 1.93, 42.38], [-6.76, 4.51, 42.38], [-8.09, 0.64, 41.01], [-5.42, 3.22, 41.01], [-4.08, 4.51, 39.64], [-6.76, 1.93, 39.64], [-8.09, 3.22, 38.28], [-5.42, 0.64, 38.28], [-9.43, 1.93, 36.91], [-6.76, 4.51, 36.91], [-8.09, 0.64, 35.54], [-5.42, 3.22, 35.54], [-4.08, 4.51, 34.17], [-6.76, 1.93, 34.17], [-8.09, 3.22, 32.8], [-5.42, 0.64, 32.8], [-9.01, 1.81, 31.29], [-7.09, 5.1, 31.54], [-8.49, 0.19, 29.84], [-5.61, 3.21, 30.44], [-9.22, 4.49, 26.52], [-6.89, 1.65, 29.52], [-7.5, 2.96, 27.14], [-5.23, 0.62, 28.19], [-5.45, 4.81, 26.32]], "relaxed_positions_A": [[-7.13, 2.05, 7.04], [-5.35, 0.91, 6.7], [-5.35, 3.34, 6.77], [-5.35, 4.68, 8.31], [-7.13, 0.69, 8.55], [-7.13, 3.31, 8.6], [-7.13, 2.52, 10.53], [-5.35, 1.57, 10.52], [-5.35, 4.14, 10.37], [-5.35, 0.0, 12.21], [-7.13, 1.04, 12.21], [-7.13, 3.61, 12.21], [-7.13, 2.58, 13.99], [-5.35, 1.54, 13.99], [-5.35, 4.11, 13.99], [-5.35, 0.0, 15.77], [-7.13, 1.04, 15.77], [-7.13, 3.61, 15.77], [-7.13, 2.58, 17.55], [-5.35, 1.54, 17.55], [-5.35, 4.11, 17.55], [-5.35, 0.0, 19.33], [-7.13, 1.04, 19.33], [-7.13, 3.61, 19.33], [-7.13, 2.55, 21.07], [-5.35, 1.57, 21.06], [-5.34, 4.15, 21.15], [-5.35, 4.98, 23.07], [-7.11, 0.93, 22.91], [-7.13, 3.52, 22.94], [-7.14, 2.34, 24.58], [-5.35, 1.29, 24.73], [-5.31, 3.78, 24.76], [-3.56, 2.05, 7.04], [-1.78, 0.91, 6.7], [-1.78, 3.34, 6.77], [-1.78, 4.68, 8.31], [-3.56, 0.69, 8.55], [-3.57, 3.31, 8.6], [-3.56, 2.52, 10.53], [-1.78, 1.57, 10.52], [-1.78, 4.14, 10.37], [-1.78, 0.0, 12.21], [-3.56, 1.04, 12.21], [-3.56, 3.61, 12.21], [-3.56, 2.58, 13.99], [-1.78, 1.54, 13.99], [-1.78, 4.11, 13.99], [-1.78, 0.0, 15.77], [-3.56, 1.04, 15.77], [-3.56, 3.61, 15.77], [-3.56, 2.58, 17.55], [-1.78, 1.54, 17.55], [-1.78, 4.11, 17.55], [-1.78, 0.0, 19.33], [-3.56, 1.04, 19.33], [-3.56, 3.61, 19.33], [-3.56, 2.55, 21.06], [-1.78, 1.54, 21.1], [-1.8, 4.13, 21.12], [-1.79, 4.97, 23.03], [-3.59, 0.93, 22.93], [-3.55, 3.51, 22.93], [-3.57, 2.35, 24.57], [-1.82, 1.26, 24.68], [-1.73, 3.74, 24.7], [-0.0, 2.05, 7.04], [-8.91, 0.91, 6.7], [-8.91, 3.34, 6.77], [-8.91, 4.68, 8.31], [-10.69, 0.69, 8.55], [-0.0, 3.31, 8.6], [-10.69, 2.52, 10.53], [-8.91, 1.57, 10.52], [-8.91, 4.14, 10.37], [-8.91, 0.0, 12.21], [0.0, 1.04, 12.21], [0.0, 3.61, 12.21], [0.0, 2.58, 13.99], [-8.91, 1.54, 13.99], [-8.91, 4.11, 13.99], [-8.91, 0.0, 15.77], [0.0, 1.04, 15.77], [0.0, 3.61, 15.77], [0.0, 2.58, 17.55], [-8.91, 1.54, 17.55], [-8.91, 4.11, 17.55], [-8.91, 0.0, 19.33], [0.0, 1.04, 19.33], [0.0, 3.61, 19.33], [-10.69, 2.54, 21.05], [-8.91, 1.55, 21.08], [-8.89, 4.13, 21.13], [-8.9, 4.96, 23.06], [-10.69, 0.91, 22.93], [-0.02, 3.5, 22.87], [-10.67, 2.31, 24.51], [-8.87, 1.25, 24.65], [-8.99, 3.73, 24.69], [-9.38, 4.51, 49.04], [-2.51, 3.06, 49.25], [-0.2, 0.83, 49.25], [-4.03, 1.96, 47.91], [-1.37, 4.53, 47.89], [-2.7, 0.67, 46.42], [-0.04, 3.22, 46.42], [-4.04, 4.52, 45.08], [-1.37, 1.95, 45.06], [-2.71, 3.23, 43.7], [-0.04, 0.65, 43.7], [-9.39, 1.94, 42.33], [-1.37, 4.52, 42.33], [-2.71, 0.65, 40.97], [-0.04, 3.23, 40.97], [-9.39, 4.52, 39.6], [-1.37, 1.94, 39.6], [-2.71, 3.23, 38.23], [-0.04, 0.65, 38.23], [-4.05, 1.94, 36.86], [-1.37, 4.52, 36.86], [-2.71, 0.65, 35.5], [-0.04, 3.23, 35.5], [-9.39, 4.52, 34.13], [-1.37, 1.94, 34.13], [-2.71, 3.23, 32.76], [-0.04, 0.65, 32.76], [-3.79, 2.1, 31.04], [-1.04, 4.18, 31.49], [-2.59, 0.4, 30.18], [-10.66, 3.01, 29.95], [-3.96, 4.03, 29.02], [-1.97, 2.37, 29.2], [-2.96, 3.0, 27.21], [-10.57, 1.03, 27.2], [-1.08, 4.74, 26.17], [-4.04, 4.51, 49.04], [-7.86, 3.06, 49.25], [-5.54, 0.83, 49.25], [-9.38, 1.96, 47.91], [-6.72, 4.53, 47.89], [-8.05, 0.67, 46.42], [-5.38, 3.22, 46.42], [-9.39, 4.52, 45.08], [-6.71, 1.95, 45.06], [-8.06, 3.23, 43.7], [-5.38, 0.65, 43.7], [-4.05, 1.94, 42.33], [-6.72, 4.52, 42.33], [-8.06, 0.65, 40.97], [-5.38, 3.23, 40.97], [-4.05, 4.52, 39.6], [-6.72, 1.94, 39.6], [-8.06, 3.23, 38.23], [-5.38, 0.65, 38.23], [-9.39, 1.94, 36.86], [-6.72, 4.52, 36.86], [-8.06, 0.65, 35.5], [-5.38, 3.23, 35.5], [-4.05, 4.52, 34.13], [-6.72, 1.94, 34.13], [-8.06, 3.23, 32.76], [-5.38, 0.65, 32.76], [-9.01, 1.79, 31.28], [-7.15, 5.11, 31.58], [-8.49, 0.16, 29.77], [-5.61, 3.26, 30.39], [-9.25, 4.49, 26.55], [-6.86, 1.61, 29.66], [-7.52, 2.98, 27.1], [-5.24, 0.71, 28.12], [-5.54, 4.6, 26.44]], "largest_force_eV_per_A": 0.044}, "notes_on_the_results": {"warnings": ["CuCl's bare levels, and so the dipole, are those of its partly filled plane, and may be far from a real surface's. So may the line-up, where the crystals hardly bond.", "The joined cell has rearranged, moving an atom of Cu in CuCl by 2.1 Å, and another search could end elsewhere.", "The crystals have begun to react or mix, and the values include that. These atoms have lost at least half of their shortest bonds to their own crystal, and are bonded to the other: 1 Cu of CuCl (from Cl to O).", "Alone, the slab of CuCl has rearranged, moving an atom of Cu by 1.5 Å. Its bare levels are that slab's, and the work is measured against it."]}, "run_times": ["structure search with the learned potential PET-MAD and D3 (171 atoms): 563 s on 16 vCPUs (AMD EPYC).", "r²SCAN+rVV10 potentials and edges of a bulk crystal in our DFT code, 2 runs (2 to 6 atoms): 4 s each on 16 vCPUs (AMD EPYC).", "HSE06 band edges of a bulk crystal in our DFT code, 2 runs (2 to 6 atoms): 5 to 7 s each on 16 vCPUs (AMD EPYC).", "r²SCAN+rVV10 relaxation of a slab in our DFT code, 5 runs (72 to 171 atoms): 131 to 2,822 s each on 16 vCPUs (AMD EPYC, Intel Xeon).", "r²SCAN+rVV10 single point of a slab in our DFT code, 5 runs (72 to 171 atoms): 28 to 380 s each on 16 vCPUs (AMD EPYC, Intel Xeon)."]}